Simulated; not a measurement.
{"subject": "Diffusion of N along the coherent interface of Ir(111) with Ru(0001)", "series": ["Solutes and the host's own atoms diffusing along the coherent interface of Ir(111) with Ru(0001), in which the moving element changes", "Diffusion of N along interfaces of Ir (fcc), in which the liner or cap changes"], "method": "Plane-wave PAW r²SCAN, at a cutoff of 570 eV, with no spin–orbit coupling, zero-point energy, tunnelling or entropy. The periodic cell has 120 sites and one defect, 9.4 Å from its images. Its size is fixed, as are the atoms at its second interface, 13.3 Å away through the Ir and 8.5 Å on the other side. The perfect crystal's cell has 108 sites, and meshes that are about as dense. A learned potential proposed the defect's forms and the hops between them, some of several atoms at once, from 4.5 Å into the Ir, where heights are negative, to 1.0 Å beyond the interface. The guest wasn't tried on the sites of the Ru or inside that, where it may lie lower. An optimiser of ours then relaxed on r²SCAN's forces the forms that might be lowest, and the forms and saddles of the lowest routes, aiming at 0.03 eV/Å, on 6 k-points and with a Gaussian smearing of 0.25 eV. Those runs had no spin. Hops in which atoms pass from site to site in a ring round the cell were left out. Each relaxed hop was traced from end to end, in steps that move no atom by more than about 1 Å, so a short one may have no points but its ends and its top. No frequencies were calculated. Each energy is a single point on 36 k-points, with a search for lower electronic states, extrapolated from a smearing of 0.15 eV. There the program solves a few k-points and interpolates to the rest, and the search's trials take a coarser mesh. The other methods are such single points on r²SCAN's deciding structures, on 36 k-points, scaled to their own volume of Ir: PBEsol (480 eV, lengths × 0.9959) and RPBE (480 eV, lengths × 1.011). Lengths, charges and moments are r²SCAN's. A route is a chain of hops that carries N on without end, at least partly along the named direction, and its migration barrier is its highest point over that defect's lowest form. Each activation energy counts from the lowest state in its own cell, so where the interface binds the mover it can have a higher one than the crystal and still carry more. An activation energy adds the cost of forming that defect from the lowest state of N in the same cell, with the host's atoms taken from or given to the perfect crystal. N was made to travel only as an interstitial.", "known_errors": "In random cases without a gap, a second search, twice as hard and on another potential, changed the easiest direction's value by 0.03 eV on average (2% of the mean value), and by over 0.1 eV in 4 of 32, and the other direction's by 0.02 eV on average (1% of the mean value), and by over 0.1 eV in 3 of 32. In tests, mostly of metals' grain boundaries, a new search in a cell of about twice the area changed the easiest direction's value by 0.15 eV on average (8% of the mean value), and by over 0.1 eV in 7 of 12, and the other direction's by 0.13 eV on average (6% of the mean value), and by over 0.1 eV in 3 of 11. One ordered boundary or interface at 0 K isn't a real one, which is more disordered and has many routes.", "lab_check": "This sort missed its lab check, of activation energies along wires' interfaces. Differences between liners or caps were off by 0.39 eV, or 128% of their measured size. Real liners and caps are often amorphous, and ours are crystals.", "clean_interface": {"method": "r²SCAN", "surface_cells_of_wire_and_partner": [1, 1], "angle_between_their_shortest_lattice_vectors_deg": 0.0, "wire_strain_percent": 0, "partner_principal_strains_percent": [0.5, 0.5], "wire_thickness_A": 13.3, "partner_thickness_A": 8.5, "wire_atoms_in_a_full_layer": 12, "wire_atoms_added_at_the_interface": 0, "wires_outer_layers": [{"atoms": 12, "spacing_from_the_partners_first_layer_A": 2.17}], "pairs_across_the_interface": {"Ir-Ru": {"shortest_A": 2.68, "within_3.44_A": {"pairs_per_nm2": 46.9, "mean_A": 2.68}}}, "work_of_separation_J_m2": 5.48, "work_of_parting_one_layer_within_the_wire_J_m2": 4.76, "found_by": "learned potentials' searches over translations and the number of the wire's atoms, with the lowest forms relaxed in r²SCAN. The orientation and termination were chosen, and the interface was kept sharp."}, "doubts": ["Some of these results are doubtful; see the notes after them."], "in_the_perfect_crystal": [{"defect": "N on a site", "searched": {"PET-MAD": {"starts": 5, "forms": 1}, "r²SCAN": {"forms": 1}}, "forms": [{"form": "A", "N": {"neighbours_A": {"Ir": [1.96, 1.96, 1.96]}, "next_atom_beyond_those_A": 2.94, "Voronoi_volume_A3": 13.2, "from_the_nearest_Ir_site_A": 1.08, "Bader_charge_e": -0.76}, "over_the_lowest_form_eV": {"r²SCAN": 0.0}}], "lowest_form_over_the_lowest_state_of_N_here_eV": {"r²SCAN": 0.93, "PBEsol": 0.96, "RPBE": 0.81}}, {"defect": "N as an interstitial", "searched": {"PET-MAD": {"starts": 23, "forms": 2, "paths": 8}, "r²SCAN": {"forms": 2, "paths": 1}}, "forms": [{"form": "A", "N": {"neighbours_A": {"Ir": [1.9, 1.9, 1.9, 1.9]}, "next_atom_beyond_those_A": 3.2, "Voronoi_volume_A3": 10.3, "Bader_charge_e": -0.93}, "over_the_lowest_form_eV": {"r²SCAN": 0.0}}, {"form": "B", "N": {"neighbours_A": {"Ir": [2.04, 2.04, 2.04, 2.04, 2.04, 2.04]}, "next_atom_beyond_those_A": 3.37, "Voronoi_volume_A3": 8.5, "Bader_charge_e": -1.0}, "over_the_lowest_form_eV": {"r²SCAN": 1.35}}], "lowest_form_over_the_lowest_state_of_N_here_eV": {"r²SCAN": 0.0, "PBEsol": 0.0, "RPBE": 0.0}, "main_hops": [{"hop": 1, "between_forms": ["A", "B"], "atoms_that_move_A": [["N", 1.67]], "N_at_the_top": {"neighbours_A": {"Ir": [1.84, 1.84, 1.89]}, "next_atom_beyond_those_A": 2.37, "Voronoi_volume_A3": 9.4, "Bader_charge_e": -0.89}, "top_over_its_two_ends_eV": {"r²SCAN": [2.26, 0.91]}, "top_over_the_lowest_form_eV": {"r²SCAN": 2.26}}], "lowest_route_in_any_direction": {"hops_in_a_repeat": 2, "repeat_A": 2.72, "highest_hop": 1, "migration_barrier_eV": {"r²SCAN": 2.26, "PBEsol": 2.1, "RPBE": 2.01}}}], "at_the_interface": [{"defect": "N on a site", "searched": {"PET-MAD": {"starts": 10, "forms": 2}, "r²SCAN": {"forms": 1}}, "forms": [{"form": "A", "N": {"height_A": 0.06, "neighbours_A": {"Ru": [1.9, 1.9, 1.91]}, "next_atom_beyond_those_A": 2.98, "Voronoi_volume_A3": 13.0, "from_the_nearest_Ir_site_A": 1.15, "Bader_charge_e": -0.82}, "over_the_lowest_form_eV": {"r²SCAN": 0.0}}], "lowest_form_over_the_lowest_state_of_N_here_eV": {"r²SCAN": 1.12, "PBEsol": 1.18, "RPBE": 0.98}}, {"defect": "N as an interstitial", "searched": {"PET-MAD": {"starts": 55, "forms": 8, "paths": 46}, "r²SCAN": {"forms": 2, "paths": 2}}, "forms": [{"form": "A", "N": {"height_A": 0.45, "neighbours_A": {"Ir": [1.86], "Ru": [1.88, 1.88, 1.88]}, "next_atom_beyond_those_A": 2.79, "Voronoi_volume_A3": 9.7, "Bader_charge_e": -0.96}, "over_the_lowest_form_eV": {"r²SCAN": 0.0}}], "lowest_form_over_the_lowest_state_of_N_here_eV": {"r²SCAN": 0.0, "PBEsol": 0.0, "RPBE": 0.0}, "main_hops": [{"hop": 1, "between_forms": ["A", "A"], "atoms_that_move_A": [["N", 2.72]], "N_at_the_top": {"height_A": 1.85, "neighbours_A": {"Ru": [1.82, 1.83, 1.83]}, "next_atom_beyond_those_A": 2.45, "Voronoi_volume_A3": 9.1, "Bader_charge_e": -0.99}, "top_over_its_two_ends_eV": {"r²SCAN": [1.09, 1.09]}, "top_over_the_lowest_form_eV": {"r²SCAN": 1.09}}], "lowest_route_along_[-101]": {"hops_in_a_repeat": 1, "repeat_A": {"[-101]": 2.72, "[1-21]": 0.0}, "highest_hop": 1, "migration_barrier_eV": {"r²SCAN": 1.09, "PBEsol": 1.02, "RPBE": 0.97}}, "lowest_route_along_[1-21]": {"hops_in_a_repeat": 1, "repeat_A": {"[-101]": 1.36, "[1-21]": 2.35}, "highest_hop": 1, "migration_barrier_eV": {"r²SCAN": 1.09, "PBEsol": 1.02, "RPBE": 0.97}}}], "result": {"in the perfect crystal": {"carried_in_r²SCAN_by": "N as an interstitial", "activation_energy_eV": {"r²SCAN": 2.26, "PBEsol": 2.1, "RPBE": 2.01}}, "along [-101]": {"carried_in_r²SCAN_by": "N as an interstitial", "activation_energy_eV": {"r²SCAN": 1.09, "PBEsol": 1.02, "RPBE": 0.97}}, "along [1-21]": {"carried_in_r²SCAN_by": "N as an interstitial", "activation_energy_eV": {"r²SCAN": 1.09, "PBEsol": 1.02, "RPBE": 0.97}}, "segregation_energy_eV_negative_if_bound": {"r²SCAN": -0.74, "PBEsol": -0.79, "RPBE": -0.71}, "easiest_top_over_the_lowest_state_in_the_perfect_crystal_eV": {"r²SCAN": 0.35, "PBEsol": 0.23, "RPBE": 0.26}, "easiest_direction_less_the_perfect_crystal_eV": {"r²SCAN": -1.17, "PBEsol": -1.09, "RPBE": -1.04}, "agreement": "The methods agree on the sign. In r²SCAN, PBEsol and RPBE the activation energy is lower along the interface. They span 0.13 eV, or 11% of the largest.", "with_the_segregation_energy_counted": {"about": "That difference plus the segregation energy is the change in the activation energy of the flux of N, while it's dilute and in equilibrium with the perfect crystal. A strongly bound one soon fills its sites, and then gains less.", "easiest_direction_less_the_perfect_crystal_eV": {"r²SCAN": -1.91, "PBEsol": -1.87, "RPBE": -1.75}, "agreement": "The methods agree on the sign. In r²SCAN, PBEsol and RPBE that flux has a lower activation energy along the interface. They span 0.16 eV, or 8% of the largest."}, "log10_rates": {"about": "The common logarithm of (kT/h) exp(−E/kT), per second, with that activation energy as E. The prefactor is assumed, and entropies and correlation are left out, so it may be off by a few powers of ten.", "at_100_C": {"easiest direction": {"r²SCAN": -1.8, "PBEsol": -0.9, "RPBE": -0.2, "spread": 1.6}, "perfect crystal": {"r²SCAN": -17.6, "PBEsol": -15.5, "RPBE": -14.3, "spread": 3.3}}, "at_400_C": {"easiest direction": {"r²SCAN": 5.0, "PBEsol": 5.5, "RPBE": 5.9, "spread": 0.9}, "perfect crystal": {"r²SCAN": -3.8, "PBEsol": -2.6, "RPBE": -1.9, "spread": 1.9}}}}, "structures": {"of": "N as an interstitial, at the interface, relaxed in r²SCAN", "cell_A": [[8.1561, 4.7089, 0.0], [-8.1561, 4.7089, 0.0], [0.0, 0.0, 21.8295]], "interface_at_z_A": 10.91, "symbols": "Ir Ru Ir Ru Ir Ru Ir Ru Ir Ru Ir Ru Ir Ru Ir Ru Ir Ru Ir Ru Ir Ru Ir Ru Ir Ir Ir Ir Ir Ru Ru Ru Ir Ir Ir Ir Ir Ru Ru Ru Ir Ir Ir Ir Ir Ru Ru Ru Ir Ir Ir Ir Ir Ru Ru Ru Ir Ir Ir Ir Ir Ru Ru Ru Ir Ir Ir Ir Ir Ru Ru Ru Ir Ir Ir Ir Ir Ru Ru Ru Ir Ir Ir Ir Ir Ru Ru Ru Ir Ir Ir Ir Ir Ru Ru Ru Ir Ir Ir Ir Ir Ru Ru Ru Ir Ir Ir Ir Ir Ru Ru Ru Ir Ir Ir Ir Ir Ru Ru Ru N", "lowest_form_A": [[-4.08, 3.92, 20.51], [-1.36, 2.36, 18.34], [-5.44, 6.28, 20.51], [-2.72, 4.71, 18.34], [-0.01, 1.57, 20.51], [2.71, 0.0, 18.34], [-1.36, 3.92, 20.51], [1.35, 2.36, 18.34], [-2.72, 6.28, 20.51], [-0.01, 4.71, 18.34], [1.35, 3.92, 20.51], [4.07, 2.36, 18.34], [-0.01, 6.28, 20.51], [2.71, 4.71, 18.34], [-1.36, 8.63, 20.51], [1.35, 7.06, 18.34], [4.07, 3.92, 20.51], [6.79, 2.36, 18.34], [2.71, 6.28, 20.51], [5.43, 4.71, 18.34], [1.35, 8.63, 20.51], [4.07, 7.06, 18.34], [5.43, 6.28, 20.51], [8.15, 4.71, 18.34], [-2.72, 3.14, 0.92], [-1.37, 2.36, 3.13], [-4.08, 3.92, 5.34], [-2.72, 3.14, 7.55], [-1.38, 2.37, 9.79], [-4.08, 3.92, 11.99], [-1.39, 2.37, 14.14], [-4.08, 3.92, 16.24], [-4.08, 5.5, 0.92], [-2.72, 4.71, 3.13], [-5.43, 6.28, 5.32], [-4.08, 5.49, 7.55], [-2.72, 4.71, 9.81], [-5.43, 6.28, 11.99], [-2.73, 4.71, 14.11], [-5.44, 6.28, 16.25], [1.36, 0.79, 0.92], [2.72, 0.0, 3.13], [-0.01, 1.58, 5.33], [1.38, 0.8, 7.51], [2.73, 0.0, 9.8], [-0.01, 1.73, 12.11], [2.74, 0.02, 14.14], [-0.01, 1.58, 16.24], [-0.01, 3.14, 0.92], [1.36, 2.36, 3.13], [-1.36, 3.93, 5.34], [-0.0, 3.14, 7.56], [1.36, 2.37, 9.8], [-1.37, 3.93, 11.99], [1.38, 2.37, 14.14], [-1.37, 3.93, 16.24], [-1.36, 5.49, 0.92], [-0.0, 4.7, 3.12], [-2.73, 6.28, 5.34], [-1.37, 5.49, 7.55], [-0.01, 4.71, 9.81], [-2.73, 6.27, 11.99], [-0.01, 4.71, 14.12], [-2.73, 6.27, 16.24], [2.71, 3.14, 0.92], [4.08, 2.36, 3.12], [1.35, 3.93, 5.34], [2.71, 3.14, 7.55], [4.07, 2.36, 9.81], [1.35, 3.93, 11.99], [4.07, 2.35, 14.13], [1.36, 3.93, 16.24], [1.35, 5.49, 0.92], [2.71, 4.71, 3.13], [-0.01, 6.27, 5.32], [1.36, 5.49, 7.55], [2.71, 4.71, 9.81], [-0.01, 6.27, 11.99], [2.71, 4.71, 14.11], [-0.01, 6.27, 16.25], [-0.0, 7.85, 0.92], [1.35, 7.06, 3.13], [-1.37, 8.63, 5.33], [-0.0, 7.81, 7.51], [1.36, 7.05, 9.79], [-1.51, 8.55, 12.11], [1.35, 7.03, 14.14], [-1.37, 8.63, 16.24], [5.43, 3.14, 0.92], [6.79, 2.35, 3.13], [4.07, 3.92, 5.34], [5.43, 3.14, 7.56], [6.78, 2.34, 9.79], [4.06, 3.92, 11.99], [6.79, 2.32, 14.14], [4.07, 3.92, 16.24], [4.07, 5.5, 0.92], [5.43, 4.71, 3.13], [2.72, 6.28, 5.34], [4.07, 5.49, 7.55], [5.41, 4.71, 9.79], [2.72, 6.27, 11.99], [5.4, 4.72, 14.14], [2.72, 6.27, 16.24], [2.71, 7.85, 0.92], [4.07, 7.07, 3.12], [1.36, 8.63, 5.33], [2.71, 7.85, 7.56], [4.07, 7.06, 9.81], [1.49, 8.55, 12.11], [4.07, 7.06, 14.12], [1.36, 8.63, 16.24], [6.79, 5.49, 0.92], [8.15, 4.71, 3.13], [5.42, 6.28, 5.32], [6.76, 5.51, 7.51], [8.15, 4.71, 9.51], [5.42, 6.28, 11.99], [8.15, 4.71, 14.16], [5.42, 6.28, 16.25], [-0.01, -0.0, 11.37]], "top_of_the_easiest_route_A": [[-4.08, 3.92, 20.51], [-1.36, 2.36, 18.34], [-5.44, 6.28, 20.51], [-2.72, 4.71, 18.34], [-0.01, 1.57, 20.51], [2.71, 0.0, 18.34], [-1.36, 3.92, 20.51], [1.35, 2.36, 18.34], [-2.72, 6.28, 20.51], [-0.01, 4.71, 18.34], [1.35, 3.92, 20.51], [4.07, 2.36, 18.34], [-0.01, 6.28, 20.51], [2.71, 4.71, 18.34], [-1.36, 8.63, 20.51], [1.35, 7.06, 18.34], [4.07, 3.92, 20.51], [6.79, 2.36, 18.34], [2.71, 6.28, 20.51], [5.43, 4.71, 18.34], [1.35, 8.63, 20.51], [4.07, 7.06, 18.34], [5.43, 6.28, 20.51], [8.15, 4.71, 18.34], [-2.72, 3.14, 0.92], [-1.35, 2.36, 3.12], [-4.06, 3.94, 5.33], [-2.7, 3.16, 7.54], [-1.34, 2.38, 9.78], [-4.07, 3.95, 11.98], [-1.36, 2.37, 14.09], [-4.09, 3.92, 16.23], [-4.08, 5.5, 0.92], [-2.71, 4.72, 3.12], [-5.42, 6.29, 5.33], [-4.06, 5.51, 7.55], [-2.7, 4.73, 9.81], [-5.41, 6.28, 11.98], [-2.72, 4.71, 14.11], [-5.45, 6.28, 16.23], [1.36, 0.79, 0.92], [2.73, 0.01, 3.12], [0.01, 1.58, 5.33], [1.38, 0.8, 7.53], [2.74, 0.02, 9.79], [0.04, 1.61, 11.96], [2.73, 0.01, 14.1], [-0.01, 1.57, 16.22], [0.0, 3.14, 0.92], [1.37, 2.36, 3.12], [-1.35, 3.94, 5.33], [0.02, 3.14, 7.53], [1.39, 2.37, 9.79], [-1.34, 3.93, 11.97], [1.37, 2.35, 14.1], [-1.37, 3.92, 16.23], [-1.36, 5.5, 0.92], [0.01, 4.72, 3.13], [-2.71, 6.29, 5.34], [-1.34, 5.5, 7.54], [0.02, 4.68, 9.74], [-2.69, 6.3, 11.98], [0.01, 4.7, 14.11], [-2.8, 6.23, 16.31], [2.72, 3.14, 0.92], [4.09, 2.36, 3.12], [1.37, 3.93, 5.33], [2.74, 3.15, 7.54], [4.1, 2.36, 9.81], [1.39, 3.9, 11.98], [4.08, 2.36, 14.11], [1.36, 3.92, 16.23], [1.36, 5.5, 0.92], [2.73, 4.72, 3.12], [0.01, 6.29, 5.34], [1.38, 5.5, 7.54], [2.75, 4.72, 9.78], [0.18, 6.15, 11.82], [2.73, 4.71, 14.09], [0.02, 6.25, 16.28], [0.0, 7.85, 0.92], [1.36, 7.07, 3.12], [-1.35, 8.64, 5.34], [0.02, 7.86, 7.54], [1.41, 7.08, 9.75], [-1.38, 8.86, 11.82], [1.38, 7.05, 14.12], [-1.38, 8.67, 16.28], [5.44, 3.14, 0.92], [6.8, 2.36, 3.13], [4.09, 3.93, 5.33], [5.45, 3.15, 7.54], [6.82, 2.37, 9.76], [4.09, 3.94, 11.97], [6.76, 2.34, 14.39], [4.07, 3.92, 16.23], [4.08, 5.5, 0.92], [5.44, 4.72, 3.13], [2.73, 6.29, 5.33], [4.08, 5.52, 7.53], [5.42, 4.74, 9.74], [2.77, 6.3, 11.96], [5.43, 4.73, 14.11], [2.72, 6.28, 16.22], [2.72, 7.85, 0.92], [4.09, 7.07, 3.12], [1.37, 8.64, 5.33], [2.74, 7.87, 7.53], [4.1, 7.09, 9.79], [1.39, 8.65, 11.96], [4.08, 7.08, 14.1], [1.36, 8.64, 16.23], [6.8, 5.5, 0.92], [8.16, 4.72, 3.12], [5.45, 6.29, 5.33], [6.81, 5.51, 7.54], [8.2, 4.75, 9.75], [5.43, 6.32, 11.98], [8.14, 4.74, 14.12], [5.43, 6.28, 16.23], [-0.68, -1.96, 12.77]]}, "notes_on_the_results": {"doubts": ["For N as an interstitial, at the interface: it probably lies lower just beyond the searched zone, so it may not stay at the interface."]}, "run_times": ["search for forms and paths on the learned potential PET-MAD, 14 runs (108 to 121 atoms): 1 to 517 s each on 8 vCPUs (AMD EPYC, AMD EPYC 9755, Intel Xeon).", "search for forms and paths on the learned potential PET-MAD, 2 runs (121 atoms): 35 to 516 s each on 16 vCPUs (AMD EPYC, AMD EPYC 9755).", "force constants on the learned potential PET-MAD, from which DFT's optimiser starts, 5 runs (120 to 121 atoms): 35 to 57 s each on 8 vCPUs (AMD EPYC, AMD EPYC 9755, Intel Xeon).", "r²SCAN relaxations of forms, paths and saddles in the DFT code, 7 runs (120 to 121 atoms): 12 to 53 s each on one H100.", "r²SCAN single point, with a search for lower electronic states, in the DFT code, 7 runs (108 to 121 atoms): 39 to 61 s each on one H100.", "PBEsol stresses of the perfect crystal, for its lattice, in the DFT code (1 atoms): 5 s on 16 vCPUs (AMD EPYC).", "PBEsol single point, with a search for lower electronic states, in the DFT code, 7 runs (108 to 121 atoms): 25 to 34 s each on one H100.", "RPBE stresses of the perfect crystal, for its lattice, in the DFT code (1 atoms): 5 s on 16 vCPUs (AMD EPYC).", "RPBE single point, with a search for lower electronic states, in the DFT code, 7 runs (108 to 121 atoms): 23 to 30 s each on one H100.", "r²SCAN single point, with a search for lower electronic states, in the DFT code, 2 runs (108 to 120 atoms): 49 to 50 s each on one H200.", "r²SCAN relaxations of forms, paths and saddles in the DFT code, 4 runs (108 to 109 atoms): 293 to 2,140 s each on 8 vCPUs (AMD EPYC, Intel Xeon).", "PBEsol single point, with a search for lower electronic states, in the DFT code (108 atoms): 20 s on one H200.", "RPBE single point, with a search for lower electronic states, in the DFT code (108 atoms): 27 s on one H200."]}